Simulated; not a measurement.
{"series": "Wet etching by OH⁻, with 3 further water molecules: Si(OH)₃ bound to a dopant", "what_changes": "the group that leaves", "about": "These values are gathered from the members' own records, and the series may have further members that aren't given here. A pair of members is compared in the methods that have both. The methods disagree on it if two put it in opposite orders, each by more than any stated margin, and it's otherwise too close to tell if one is within that margin. Signs are counted likewise. A percentage is null where the mean size is within the margin. Agreement between methods doesn't show that they're right.", "quantities": [{"quantity": "the free-energy barrier at 25 °C, in kJ/mol, as the largest rise from the separate reactants, their complex or an intermediate", "methods_and_checks": ["Each cluster is a free molecule, whose name gives the bond that breaks after a dash, or as atoms 1 and 2 of its SMILES, and one step's rate isn't a film's etch rate. The functionals' values are def2-TZVPD single points by PySCF 2.15.1, in SMD water unless another continuum is named, on B3LYP-D4's structures, which a learned potential proposed, and with B3LYP-D4's vibrations. Any CCSD(T) is Psi4 1.11's DLPNO, with MP2's correction to the basis limit and ωB97M-V's solvation. The separate reactants are the cluster alone, and the etchant with its waters, each at 1 mol/L but for water, which is pure. Every method's barrier is along the path whose top is the lowest found by ωB97M-V, though it may start from a minimum beside that path, and every method's highest free energy is on that same path, which needn't be the lowest by the other methods. These calculations missed their check against measurements. ωB97M-V's barriers are 13 kJ/mol (17%) off on average for molecules in water, and order 49 of 53 clearly different pairs rightly, but its differences are about as far off as the measured ones are large. Against films' etch rates it's 27 kJ/mol (30%) off for Si, Ge and their compounds, and 44 (54%) too low for metals' oxides. It orders only 24 of 35 clear pairs of films rightly, and wrongly makes nitride faster than silica in dilute HF, and Ge slower than Si in H₂O₂.", "Water's own path also runs in such a bath, so a barrier above water's doesn't mean that this etchant slows the step."], "members": [{"member": "Si(OH)₃–SiH₃", "note": "Associative.", "ωB97M-V": 45.4, "PBE0-D3(BJ)": 53.9, "r²SCAN-D4": 49.3, "LC-ωPBE-D3(BJ)": 49.2, "CCSD(T)": 51.3, "ωB97M-V in C-PCM": 47.2}, {"member": "Si(OH)₃–BH₃⁻", "note": "Dissociative. Its record lists a doubt.", "ωB97M-V": 138.3, "PBE0-D3(BJ)": 125.6, "r²SCAN-D4": 106.6, "LC-ωPBE-D3(BJ)": 138.6, "CCSD(T)": 140.3, "ωB97M-V in C-PCM": 138.4}, {"member": "Si(OH)₃–PH₂", "note": "Associative.", "ωB97M-V": 52.2, "PBE0-D3(BJ)": 59.4, "r²SCAN-D4": 55.4, "LC-ωPBE-D3(BJ)": 54.4, "CCSD(T)": 57.3, "ωB97M-V in C-PCM": 53.2}, {"member": "Si(OH)₃–AsH₂", "note": "Associative.", "ωB97M-V": 54.9, "PBE0-D3(BJ)": 61.8, "r²SCAN-D4": 58.3, "LC-ωPBE-D3(BJ)": 57.4, "ωB97M-V in C-PCM": 57.3}, {"member": "Si(OH)₃–SbH₂", "note": "Associative.", "ωB97M-V": 51.2, "PBE0-D3(BJ)": 57.8, "r²SCAN-D4": 53.3, "LC-ωPBE-D3(BJ)": 54.4, "ωB97M-V in C-PCM": 53.5}], "agreement": {"margin": 4.0, "all methods": {"on_each_member's_sign": {"agree": 5, "disagree": 0}, "on_each_pair's_order": {"agree": 6, "disagree": 0, "too_close_to_tell": 4}}, "PBE0-D3(BJ) against ωB97M-V": {"on_each_member's_sign": {"agree": 5, "disagree": 0}, "on_each_pair's_order": {"agree": 6, "disagree": 0, "too_close_to_tell": 4}, "mean_difference": 3.3, "mean_absolute_difference_as_percent_of_the_mean_size": 12.3, "mean_absolute_difference_in_changes_between_members_as_percent_of_their_mean_size": 22.7}, "r²SCAN-D4 against ωB97M-V": {"on_each_member's_sign": {"agree": 5, "disagree": 0}, "on_each_pair's_order": {"agree": 6, "disagree": 0, "too_close_to_tell": 4}, "mean_difference": -3.82, "mean_absolute_difference_as_percent_of_the_mean_size": 13.0, "mean_absolute_difference_in_changes_between_members_as_percent_of_their_mean_size": 38.3}, "LC-ωPBE-D3(BJ) against ωB97M-V": {"on_each_member's_sign": {"agree": 5, "disagree": 0}, "on_each_pair's_order": {"agree": 7, "disagree": 0, "too_close_to_tell": 3}, "mean_difference": 2.4, "mean_absolute_difference_as_percent_of_the_mean_size": 3.5, "mean_absolute_difference_in_changes_between_members_as_percent_of_their_mean_size": 4.2}, "ωB97M-V in C-PCM against ωB97M-V": {"on_each_member's_sign": {"agree": 5, "disagree": 0}, "on_each_pair's_order": {"agree": 7, "disagree": 0, "too_close_to_tell": 3}, "mean_difference": 1.52, "mean_absolute_difference_as_percent_of_the_mean_size": 2.2, "mean_absolute_difference_in_changes_between_members_as_percent_of_their_mean_size": 3.1}, "CCSD(T) against ωB97M-V": {"on_each_member's_sign": {"agree": 3, "disagree": 0}, "on_each_pair's_order": {"agree": 3, "disagree": 0}, "mean_difference": 4.33, "mean_absolute_difference_as_percent_of_the_mean_size": 5.5, "mean_absolute_difference_in_changes_between_members_as_percent_of_their_mean_size": 4.2}}}, {"quantity": "the path's highest free energy above the separate reactants at 25 °C, in kJ/mol", "methods_and_checks": ["Each cluster is a free molecule, whose name gives the bond that breaks after a dash, or as atoms 1 and 2 of its SMILES, and one step's rate isn't a film's etch rate. The functionals' values are def2-TZVPD single points by PySCF 2.15.1, in SMD water unless another continuum is named, on B3LYP-D4's structures, which a learned potential proposed, and with B3LYP-D4's vibrations. Any CCSD(T) is Psi4 1.11's DLPNO, with MP2's correction to the basis limit and ωB97M-V's solvation. The separate reactants are the cluster alone, and the etchant with its waters, each at 1 mol/L but for water, which is pure. Every method's barrier is along the path whose top is the lowest found by ωB97M-V, though it may start from a minimum beside that path, and every method's highest free energy is on that same path, which needn't be the lowest by the other methods. These calculations missed their check against measurements. ωB97M-V's barriers are 13 kJ/mol (17%) off on average for molecules in water, and order 49 of 53 clearly different pairs rightly, but its differences are about as far off as the measured ones are large. Against films' etch rates it's 27 kJ/mol (30%) off for Si, Ge and their compounds, and 44 (54%) too low for metals' oxides. It orders only 24 of 35 clear pairs of films rightly, and wrongly makes nitride faster than silica in dilute HF, and Ge slower than Si in H₂O₂.", "Water's own path also runs in such a bath, so a barrier above water's doesn't mean that this etchant slows the step."], "members": [{"member": "Si(OH)₃–SiH₃", "ωB97M-V": 31.3, "PBE0-D3(BJ)": 36.2, "r²SCAN-D4": 27.8, "LC-ωPBE-D3(BJ)": 40.4, "CCSD(T)": 37.2, "ωB97M-V in C-PCM": 26.9}, {"member": "Si(OH)₃–BH₃⁻", "ωB97M-V": 138.3, "PBE0-D3(BJ)": 125.6, "r²SCAN-D4": 106.6, "LC-ωPBE-D3(BJ)": 138.6, "CCSD(T)": 140.3, "ωB97M-V in C-PCM": 138.4}, {"member": "Si(OH)₃–PH₂", "ωB97M-V": 39.2, "PBE0-D3(BJ)": 43.4, "r²SCAN-D4": 36.2, "LC-ωPBE-D3(BJ)": 45.9, "CCSD(T)": 42.2, "ωB97M-V in C-PCM": 33.5}, {"member": "Si(OH)₃–AsH₂", "ωB97M-V": 42.0, "PBE0-D3(BJ)": 45.9, "r²SCAN-D4": 39.0, "LC-ωPBE-D3(BJ)": 47.9, "ωB97M-V in C-PCM": 34.5}, {"member": "Si(OH)₃–SbH₂", "ωB97M-V": 37.7, "PBE0-D3(BJ)": 41.6, "r²SCAN-D4": 33.7, "LC-ωPBE-D3(BJ)": 44.3, "ωB97M-V in C-PCM": 29.4}], "agreement": {"margin": 4.0, "all methods": {"on_each_member's_sign": {"agree": 5, "disagree": 0}, "on_each_pair's_order": {"agree": 6, "disagree": 0, "too_close_to_tell": 4}}, "PBE0-D3(BJ) against ωB97M-V": {"on_each_member's_sign": {"agree": 5, "disagree": 0}, "on_each_pair's_order": {"agree": 8, "disagree": 0, "too_close_to_tell": 2}, "mean_difference": 0.84, "mean_absolute_difference_as_percent_of_the_mean_size": 10.3, "mean_absolute_difference_in_changes_between_members_as_percent_of_their_mean_size": 16.3}, "r²SCAN-D4 against ωB97M-V": {"on_each_member's_sign": {"agree": 5, "disagree": 0}, "on_each_pair's_order": {"agree": 8, "disagree": 0, "too_close_to_tell": 2}, "mean_difference": -9.04, "mean_absolute_difference_as_percent_of_the_mean_size": 15.7, "mean_absolute_difference_in_changes_between_members_as_percent_of_their_mean_size": 26.8}, "LC-ωPBE-D3(BJ) against ωB97M-V": {"on_each_member's_sign": {"agree": 5, "disagree": 0}, "on_each_pair's_order": {"agree": 6, "disagree": 0, "too_close_to_tell": 4}, "mean_difference": 5.72, "mean_absolute_difference_as_percent_of_the_mean_size": 9.9, "mean_absolute_difference_in_changes_between_members_as_percent_of_their_mean_size": 8.4}, "ωB97M-V in C-PCM against ωB97M-V": {"on_each_member's_sign": {"agree": 5, "disagree": 0}, "on_each_pair's_order": {"agree": 7, "disagree": 0, "too_close_to_tell": 3}, "mean_difference": -5.16, "mean_absolute_difference_as_percent_of_the_mean_size": 9.0, "mean_absolute_difference_in_changes_between_members_as_percent_of_their_mean_size": 9.1}, "CCSD(T) against ωB97M-V": {"on_each_member's_sign": {"agree": 3, "disagree": 0}, "on_each_pair's_order": {"agree": 3, "disagree": 0}, "mean_difference": 3.63, "mean_absolute_difference_as_percent_of_the_mean_size": 5.2, "mean_absolute_difference_in_changes_between_members_as_percent_of_their_mean_size": 3.6}}}]}